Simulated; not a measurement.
{"material": "Pnma Sr₂Si(001) on P-3m1 La₂O₂S(01-11)", "family": "junctions of semiconductors and insulators", "design": {"substrate": "La2O2S", "film": "Sr2Si", "fit": 1}, "method": "One abrupt interface between two stoichiometric slabs in vacuum, at 0 K, with the film strained to the substrate. Indices are on the axes of each space group's standard setting. Each crystal was relaxed beforehand in r²SCAN+rVV10 in VASP. The learned potential PET-MAD ranked its faces and endings, and with D3 chose the arrangement, and but for magnetic metals and some other magnets set the film's thinning and inner displacements and each slab's far face, which DFT holds as they are. r²SCAN+rVV10 in our DFT code (PAW, 480 eV, dipole correction) relaxed up to 6 Å on each side of the interface, and the same atoms of each slab alone, for up to three pairs of endings. The values are those of the pair with the highest work of separation less the cost of its two cuts, which is the potential's less what the bare slabs gain in DFT. Band edges are those of the unstrained bulk crystals in HSE06, plus any spin–orbit shift from r²SCAN in VASP, lined up by the atoms' potentials in each slab's middle, and followed to the interface along any field there.", "check_against_measurements": {"summary": "The valence offsets were compared with published measurements on 103 pairs, whatever face was measured, and the conduction offsets on 40, many of them derived from measured gaps. They were 0.91 and 0.93 eV off (root mean square). Half of the valence offsets were within 0.38 eV, but 19 missed by over 1 eV, and the worst by 3.9 eV. Sorted afterwards, those with a face that is said to be made neutral by a partly filled plane, or with a warning of a field, did no better than predicting no change, and those with a gap of over 6 eV were about 1.2 eV off. The work and the dipole are unchecked. About a fifth of the library was added after this comparison: most of its magnets, ordered alloys and semimetals, every crystal of over 24 atoms, and those with Pr, Nd or a noble gas.", "properties": {"valence offset": {"bar": "missed, with a mean error in a change of 0.92 eV, against a bar of 0.35 and 1.76 for predicting no change", "least_change_taken_as_resolved": "0.95 eV"}, "conduction offset": {"bar": "missed, with a mean error in a change of 0.70 eV, against a bar of 0.35 and 1.42 for predicting no change", "least_change_taken_as_resolved": "0.95 eV"}}}, "warnings": ["Nothing tests how far the two crystals would react in time, or whether this interface could be grown. Other faces, endings or oxygen contents can give very different values."], "caution": "Some of these results are doubtful; see the notes after them.", "substrate": {"formula": "La2O2S", "space_group": "P-3m1", "lattice_lengths_A": [4.042, 4.042, 6.931], "face": "(01-11)", "cells_in_the_ending": 1, "outer_planes_before_relaxing": "O, LaS at 0.8 Å, La at 1.1 Å, O at 1.8 Å", "on_the_relaxed_bare_face": "each element's outermost atom lies at a depth of 0.0 Å for O, 0.5 Å for La and 0.6 Å for S", "hse06_gap_eV": 4.08, "r2scan_rvv10_gap_without_spin_orbit_coupling_eV": 3.34, "spin_orbit_coupling_included": true, "bare_ionisation_energy_eV": 5.66, "bare_electron_affinity_eV": 1.58}, "film": {"formula": "Sr2Si", "space_group": "Pnma", "lattice_lengths_A": [8.091, 5.12, 9.56], "face": "(001)", "cells_in_the_ending": 1, "outer_planes_before_relaxing": "Sr, SrSi at 0.8 Å, SrSi at 2.5 Å", "on_the_relaxed_bare_face": "each element's outermost atom lies at a depth of 0.0 Å for Sr and 0.8 Å for Si", "note": "The lattice lengths are the unstrained crystal's, and the bare levels the strained film's.", "hse06_gap_eV": 0.79, "r2scan_rvv10_gap_without_spin_orbit_coupling_eV": 0.59, "spin_orbit_coupling_included": true, "bare_ionisation_energy_eV": 2.75, "bare_electron_affinity_eV": 1.96}, "fit": "3 cells of Sr₂Si(001) on 4 of La₂O₂S(01-11), with [100] along [2-1-10], in 125.6 Å² and 210 atoms; the film is strained by +1.1% and −0.1% in the plane and −0.3% along its normal", "values": {"valence_offset_eV": 2.78, "conduction_offset_eV": -0.51, "work_of_separation_J_per_m2": 0.64, "shortest_distance_across_A": 2.39, "interface_dipole_eV": -0.13, "alignment": "straddling (type I), with the lower conduction edge in Sr₂Si and the higher valence edge in Sr₂Si"}, "standard_errors": {}, "definitions": {"valence_offset_eV": "The film's valence edge less the substrate's.", "conduction_offset_eV": "The film's conduction edge less the substrate's.", "work_of_separation_J_per_m2": "The energy to part the interface into two relaxed slabs, with the film still strained.", "shortest_distance_across_A": "The shortest distance between an atom of the substrate and one of the film.", "interface_dipole_eV": "How far joining raises the film's levels against the substrate's, from where a common vacuum level puts them."}, "search": ["the learned potential PET-MAD, with D3's dispersion, relaxed 32 placings, and has a work of separation of 0.72 J/m² for this one", "La₂O₂S ends, before relaxing and in one cell of its face, in O, LaS at 0.8 Å, La at 1.1 Å, O at 1.8 Å", "Sr₂Si ends, before relaxing and in one cell of its face, in Sr, SrSi at 0.8 Å, SrSi at 2.5 Å"], "other_endings": [], "bonding": "shortest distance across 2.39 Å (Sr–O, the film's atom first); contacts within 1.17 times their covalent radii and 0.7 Å of both atoms' shortest: Sr–O 1.6 per nm² at 2.39–2.42 Å, Sr–S 4.0 per nm² at 2.99–3.31 Å, Sr–La 1.6 per nm² at 3.32–3.70 Å, Si–La 3.2 per nm² at 3.55–3.67 Å", "structure": {"cell_A": [[-8.085, 0.0, 0.0], [0.0, -15.531, 0.0], [0.0, 0.0, 56.0]], "symbols": "O La S La O O La S La O O La S La O O La S La O O La S La O O La S La O O La S La O O La S La O O La S La O O La S La O O La S La O O La S La O O La S La O O La S La O O La S La O O La S La O O La S La O O La S La O O La S La O O La S La O O La S La O O La S La O O La S La O O La S La O Sr Si Sr Sr Si Sr Sr Si Sr Sr Si Sr Sr Si Sr Sr Si Sr Sr Si Sr Sr Si Sr Sr Si Sr Sr Si Sr Sr Si Sr Sr Si Sr Sr Si Sr Sr Si Sr Sr Si Sr Sr Si Sr Sr Si Sr Sr Si Sr Sr Si Sr Sr Si Sr Sr Si Sr Sr Si Sr Sr Si Sr Sr Si Sr Sr Si Sr Sr Si Sr Sr Si Sr Sr Si Sr Sr Si Sr Sr Si Sr", "substrate_atoms": 120, "positions_from_the_learned_potential_A": [[-2.02, -4.26, 7.39], [-4.05, -5.34, 7.93], [-2.02, -7.7, 7.98], [-2.02, -2.17, 8.34], [-4.04, -3.21, 9.1], [-4.04, -5.86, 10.27], [-2.02, -6.96, 11.0], [-2.02, -1.45, 11.21], [-4.04, -3.72, 11.39], [-2.02, -4.8, 12.1], [-2.02, -7.44, 13.39], [-2.02, -0.77, 14.14], [-4.04, -3.03, 14.31], [-2.02, -5.29, 14.47], [-4.04, -6.38, 15.23], [-2.02, -1.26, 16.51], [-4.04, -2.35, 17.27], [-2.02, -4.61, 17.43], [-4.04, -6.87, 17.6], [-4.04, -0.19, 18.35], [-4.07, -2.81, 19.66], [-2.03, -3.93, 20.32], [-4.06, -6.16, 20.59], [-4.07, -0.65, 20.7], [-2.04, -1.75, 21.42], [-2.04, -4.44, 22.67], [-4.09, -5.43, 23.41], [-5.96, -7.72, 23.72], [-2.06, -2.28, 23.66], [-4.03, -3.32, 24.5], [-0.0, -12.03, 7.39], [-2.03, -13.11, 7.93], [-0.0, -15.47, 7.98], [-0.0, -9.94, 8.34], [-2.02, -10.97, 9.1], [-2.02, -13.62, 10.27], [-0.0, -14.72, 11.0], [-0.0, -9.22, 11.21], [-2.02, -11.48, 11.39], [-8.08, -12.57, 12.1], [-0.0, -15.21, 13.39], [-8.08, -8.54, 14.14], [-2.02, -10.8, 14.31], [-0.0, -13.05, 14.47], [-2.02, -14.15, 15.23], [-0.0, -9.02, 16.51], [-2.02, -10.12, 17.27], [0.0, -12.37, 17.43], [-2.02, -14.63, 17.6], [-2.02, -7.96, 18.35], [-2.0, -10.58, 19.61], [-0.0, -11.64, 20.34], [-2.02, -13.96, 20.53], [-2.0, -8.39, 20.65], [-0.09, -9.46, 21.49], [-0.11, -12.22, 22.65], [-1.97, -13.26, 23.38], [-4.05, -15.41, 23.86], [-8.0, -10.0, 23.78], [-1.95, -11.15, 24.58], [-6.07, -4.26, 7.39], [-0.01, -5.34, 7.93], [-6.07, -7.7, 7.98], [-6.07, -2.17, 8.34], [-0.0, -3.21, 9.1], [-0.0, -5.86, 10.27], [-6.07, -6.96, 11.0], [-6.07, -1.45, 11.21], [-0.0, -3.72, 11.39], [-6.06, -4.8, 12.1], [-6.06, -7.44, 13.39], [-6.06, -0.77, 14.14], [-8.08, -3.03, 14.31], [-6.06, -5.29, 14.47], [-8.08, -6.38, 15.23], [-6.06, -1.26, 16.51], [-8.08, -2.35, 17.27], [-6.06, -4.61, 17.43], [-0.0, -6.87, 17.6], [-8.08, -0.19, 18.35], [-8.08, -2.81, 19.66], [-6.08, -3.88, 20.38], [-8.07, -6.16, 20.63], [-0.0, -0.65, 20.7], [-6.08, -1.71, 21.55], [-6.08, -4.36, 22.75], [-8.04, -5.39, 23.52], [-2.09, -7.53, 24.39], [-6.16, -2.17, 23.92], [-0.1, -3.25, 24.36], [-4.05, -12.03, 7.39], [-6.07, -13.11, 7.93], [-4.04, -15.47, 7.98], [-4.04, -9.94, 8.34], [-6.06, -10.97, 9.1], [-6.07, -13.62, 10.27], [-4.05, -14.72, 11.0], [-4.04, -9.22, 11.21], [-6.06, -11.48, 11.39], [-4.04, -12.57, 12.1], [-4.04, -15.21, 13.39], [-4.04, -8.54, 14.14], [-6.06, -10.8, 14.31], [-4.04, -13.05, 14.47], [-6.06, -14.15, 15.23], [-4.04, -9.02, 16.51], [-6.06, -10.12, 17.27], [-4.04, -12.37, 17.43], [-6.06, -14.63, 17.6], [-6.06, -7.96, 18.35], [-6.06, -10.57, 19.65], [-4.03, -11.67, 20.31], [-6.07, -13.93, 20.55], [-6.05, -8.48, 20.77], [-3.92, -9.5, 21.42], [-3.88, -12.25, 22.65], [-6.1, -13.09, 23.29], [-0.08, -15.46, 23.88], [-3.98, -10.13, 23.66], [-6.03, -10.82, 23.07], [-3.93, -6.08, 48.61], [-2.27, -3.49, 47.82], [-7.25, -3.49, 47.98], [-1.35, -6.08, 46.25], [-6.25, -6.08, 46.22], [-4.2, -3.5, 45.4], [-0.12, -3.49, 43.97], [-2.25, -6.05, 43.24], [-5.49, -6.08, 43.04], [-3.01, -3.47, 41.54], [-6.25, -3.49, 41.33], [-0.35, -6.05, 40.61], [-4.39, -6.05, 39.2], [-2.2, -3.49, 38.48], [-7.06, -3.47, 38.27], [-1.44, -6.08, 36.77], [-6.29, -6.06, 36.56], [-4.11, -3.5, 35.85], [-0.07, -3.49, 34.43], [-2.25, -6.05, 33.71], [-5.49, -6.08, 33.51], [-3.01, -3.47, 32.01], [-6.25, -3.49, 31.8], [-0.32, -6.07, 31.03], [-4.37, -6.09, 29.74], [-2.14, -3.49, 29.0], [-7.18, -3.48, 28.81], [-1.32, -6.2, 27.13], [-6.29, -5.99, 27.27], [-4.35, -3.46, 26.85], [-3.93, -11.25, 48.61], [-2.27, -8.67, 47.82], [-7.25, -8.67, 47.98], [-1.35, -11.25, 46.25], [-6.25, -11.25, 46.22], [-4.2, -8.67, 45.4], [-0.12, -8.66, 43.97], [-2.25, -11.23, 43.24], [-5.49, -11.26, 43.04], [-3.01, -8.65, 41.54], [-6.25, -8.67, 41.33], [-0.35, -11.23, 40.61], [-4.39, -11.23, 39.2], [-2.2, -8.67, 38.48], [-7.06, -8.64, 38.27], [-1.44, -11.25, 36.77], [-6.29, -11.23, 36.56], [-4.11, -8.67, 35.85], [-0.07, -8.67, 34.43], [-2.25, -11.23, 33.71], [-5.49, -11.26, 33.51], [-3.01, -8.65, 32.01], [-6.25, -8.67, 31.8], [-0.35, -11.23, 31.07], [-4.28, -11.21, 29.51], [-2.22, -8.68, 28.95], [-7.11, -8.74, 28.67], [-1.48, -11.23, 26.95], [-6.09, -11.26, 26.68], [-4.46, -8.24, 26.39], [-3.93, -0.9, 48.61], [-2.27, -13.84, 47.82], [-7.25, -13.84, 47.98], [-1.35, -0.9, 46.25], [-6.25, -0.9, 46.22], [-4.2, -13.85, 45.4], [-0.12, -13.84, 43.97], [-2.25, -0.88, 43.24], [-5.49, -0.9, 43.04], [-3.01, -13.82, 41.54], [-6.25, -13.85, 41.33], [-0.35, -0.88, 40.61], [-4.39, -0.88, 39.2], [-2.2, -13.84, 38.48], [-7.06, -13.82, 38.27], [-1.44, -0.9, 36.77], [-6.29, -0.88, 36.56], [-4.11, -13.85, 35.85], [-0.07, -13.85, 34.43], [-2.25, -0.88, 33.71], [-5.49, -0.9, 33.51], [-3.01, -13.82, 32.01], [-6.25, -13.85, 31.8], [-0.28, -0.88, 30.98], [-4.22, -0.88, 29.75], [-2.15, -13.82, 28.87], [-7.07, -13.74, 28.71], [-1.01, -0.78, 26.89], [-6.16, -0.93, 27.43], [-4.37, -14.16, 26.52]], "relaxed_positions_A": [[-2.02, -4.26, 7.39], [-4.05, -5.34, 7.93], [-2.02, -7.7, 7.98], [-2.02, -2.17, 8.34], [-4.04, -3.21, 9.1], [-4.04, -5.86, 10.27], [-2.02, -6.96, 11.0], [-2.02, -1.45, 11.21], [-4.04, -3.72, 11.39], [-2.02, -4.8, 12.1], [-2.02, -7.44, 13.39], [-2.02, -0.77, 14.14], [-4.04, -3.03, 14.31], [-2.02, -5.29, 14.47], [-4.04, -6.38, 15.23], [-2.02, -1.26, 16.51], [-4.04, -2.35, 17.27], [-2.02, -4.61, 17.43], [-4.04, -6.87, 17.6], [-4.04, -0.19, 18.35], [-4.06, -2.82, 19.64], [-2.02, -3.95, 20.35], [-4.07, -6.18, 20.58], [-4.06, -0.67, 20.73], [-2.05, -1.79, 21.44], [-2.05, -4.47, 22.68], [-4.08, -5.47, 23.46], [-5.95, -7.76, 23.72], [-2.06, -2.33, 23.71], [-4.04, -3.36, 24.51], [-0.0, -12.03, 7.39], [-2.03, -13.11, 7.93], [-0.0, -15.47, 7.98], [-0.0, -9.94, 8.34], [-2.02, -10.97, 9.1], [-2.02, -13.62, 10.27], [-0.0, -14.72, 11.0], [-0.0, -9.22, 11.21], [-2.02, -11.48, 11.39], [-8.08, -12.57, 12.1], [0.0, -15.21, 13.39], [-8.08, -8.54, 14.14], [-2.02, -10.8, 14.31], [0.0, -13.05, 14.47], [-2.02, -14.15, 15.23], [0.0, -9.02, 16.51], [-2.02, -10.12, 17.27], [0.0, -12.37, 17.43], [-2.02, -14.63, 17.6], [-2.02, -7.96, 18.35], [-2.0, -10.6, 19.6], [0.01, -11.66, 20.4], [-2.02, -13.97, 20.54], [-2.01, -8.41, 20.68], [-0.11, -9.47, 21.5], [-0.13, -12.27, 22.69], [-1.98, -13.3, 23.48], [-4.05, -15.46, 23.83], [-7.97, -10.03, 23.81], [-1.95, -11.14, 24.59], [-6.07, -4.26, 7.39], [-0.01, -5.34, 7.93], [-6.07, -7.7, 7.98], [-6.07, -2.17, 8.34], [-0.0, -3.21, 9.1], [-0.0, -5.86, 10.27], [-6.07, -6.96, 11.0], [-6.07, -1.45, 11.21], [-0.0, -3.72, 11.39], [-6.06, -4.8, 12.1], [-6.06, -7.44, 13.39], [-6.06, -0.77, 14.14], [-8.08, -3.03, 14.31], [-6.06, -5.29, 14.47], [-8.08, -6.38, 15.23], [-6.06, -1.26, 16.51], [-8.08, -2.35, 17.27], [-6.06, -4.61, 17.43], [0.0, -6.87, 17.6], [-8.08, -0.19, 18.35], [-8.09, -2.82, 19.64], [-6.08, -3.9, 20.41], [-8.06, -6.18, 20.62], [-0.01, -0.68, 20.74], [-6.08, -1.73, 21.53], [-6.08, -4.4, 22.75], [-8.02, -5.44, 23.56], [-2.08, -7.58, 24.34], [-6.15, -2.21, 23.95], [-0.09, -3.3, 24.36], [-4.05, -12.03, 7.39], [-6.07, -13.11, 7.93], [-4.04, -15.47, 7.98], [-4.04, -9.94, 8.34], [-6.06, -10.97, 9.1], [-6.07, -13.62, 10.27], [-4.05, -14.72, 11.0], [-4.04, -9.22, 11.21], [-6.06, -11.48, 11.39], [-4.04, -12.57, 12.1], [-4.04, -15.21, 13.39], [-4.04, -8.54, 14.14], [-6.06, -10.8, 14.31], [-4.04, -13.05, 14.47], [-6.06, -14.15, 15.23], [-4.04, -9.02, 16.51], [-6.06, -10.12, 17.27], [-4.04, -12.37, 17.43], [-6.06, -14.63, 17.6], [-6.06, -7.96, 18.35], [-6.06, -10.59, 19.62], [-4.04, -11.69, 20.37], [-6.07, -13.95, 20.54], [-6.05, -8.52, 20.82], [-3.91, -9.51, 21.43], [-3.87, -12.29, 22.69], [-6.11, -13.13, 23.34], [-0.09, -15.53, 23.82], [-4.02, -10.17, 23.7], [-6.05, -10.87, 22.84], [-3.91, -6.1, 48.57], [-2.26, -3.51, 47.79], [-7.24, -3.51, 47.95], [-1.33, -6.09, 46.22], [-6.23, -6.09, 46.18], [-4.18, -3.51, 45.37], [-0.1, -3.5, 43.94], [-2.24, -6.07, 43.21], [-5.47, -6.1, 43.0], [-3.0, -3.49, 41.51], [-6.23, -3.51, 41.29], [-0.33, -6.07, 40.58], [-4.38, -6.07, 39.16], [-2.19, -3.51, 38.45], [-7.04, -3.48, 38.24], [-1.42, -6.09, 36.74], [-6.28, -6.07, 36.53], [-4.09, -3.52, 35.82], [-0.05, -3.51, 34.4], [-2.24, -6.07, 33.68], [-5.47, -6.1, 33.47], [-3.0, -3.49, 31.98], [-6.23, -3.51, 31.76], [-0.32, -6.08, 31.04], [-4.39, -6.09, 29.75], [-2.15, -3.51, 28.98], [-7.2, -3.49, 28.8], [-1.34, -6.21, 27.14], [-6.28, -6.02, 27.21], [-4.36, -3.48, 26.87], [-3.91, -11.27, 48.57], [-2.26, -8.68, 47.79], [-7.24, -8.68, 47.95], [-1.33, -11.27, 46.22], [-6.23, -11.27, 46.18], [-4.18, -8.69, 45.37], [-0.1, -8.68, 43.94], [-2.24, -11.25, 43.21], [-5.47, -11.28, 43.0], [-3.0, -8.66, 41.51], [-6.23, -8.69, 41.29], [-0.33, -11.25, 40.58], [-4.38, -11.25, 39.16], [-2.19, -8.68, 38.45], [-7.04, -8.66, 38.24], [-1.42, -11.27, 36.74], [-6.28, -11.25, 36.53], [-4.09, -8.69, 35.82], [-0.05, -8.69, 34.4], [-2.24, -11.25, 33.68], [-5.47, -11.28, 33.47], [-3.0, -8.66, 31.98], [-6.23, -8.69, 31.76], [-0.35, -11.25, 31.11], [-4.28, -11.23, 29.51], [-2.22, -8.71, 28.91], [-7.13, -8.77, 28.66], [-1.5, -11.24, 26.96], [-6.05, -11.29, 26.51], [-4.44, -8.28, 26.4], [-3.91, -0.92, 48.57], [-2.26, -13.86, 47.79], [-7.24, -13.86, 47.95], [-1.33, -0.92, 46.22], [-6.23, -0.92, 46.18], [-4.18, -13.87, 45.37], [-0.1, -13.86, 43.94], [-2.24, -0.89, 43.21], [-5.47, -0.92, 43.0], [-3.0, -13.84, 41.51], [-6.23, -13.86, 41.29], [-0.33, -0.89, 40.58], [-4.38, -0.89, 39.16], [-2.19, -13.86, 38.45], [-7.04, -13.84, 38.24], [-1.42, -0.92, 36.74], [-6.28, -0.9, 36.53], [-4.09, -13.87, 35.82], [-0.05, -13.86, 34.4], [-2.24, -0.89, 33.68], [-5.47, -0.92, 33.47], [-3.0, -13.84, 31.98], [-6.23, -13.86, 31.76], [-0.27, -0.9, 30.98], [-4.25, -0.91, 29.77], [-2.15, -13.84, 28.83], [-7.08, -13.73, 28.68], [-0.99, -0.78, 26.91], [-6.15, -0.94, 27.4], [-4.35, -14.2, 26.53]], "largest_force_eV_per_A": 0.026}, "notes_on_the_results": {"warnings": ["The joined cell has rearranged, moving an atom of O in La₂O₂S by 1.8 Å, and another search could end elsewhere."]}, "run_times": ["structure search with the learned potential PET-MAD and D3 (210 atoms): 449 s on 16 vCPUs (AMD EPYC).", "r²SCAN+rVV10 potentials and edges of a bulk crystal in our DFT code, 2 runs (5 to 12 atoms): 5 to 6 s each on 16 vCPUs (AMD EPYC).", "HSE06 band edges of a bulk crystal in our DFT code, 2 runs (5 to 12 atoms): 8 to 10 s each on 16 vCPUs (AMD EPYC).", "r²SCAN+rVV10 relaxation of a slab in our DFT code, 3 runs (90 to 210 atoms): 189 to 1,639 s each on 16 vCPUs (Intel Xeon).", "r²SCAN+rVV10 single point of a slab in our DFT code (210 atoms): 221 s on 60 vCPUs (Intel Xeon).", "r²SCAN+rVV10 single point of a slab in our DFT code, 2 runs (90 to 120 atoms): 136 to 152 s each on 16 vCPUs (Intel Xeon)."]}